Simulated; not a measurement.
{"material": "Cmcm InPO₄(011) on R-3c Ga₂O₃(01-12)", "family": "junctions of semiconductors and insulators", "design": {"substrate": "Ga2O3 R-3c", "film": "InPO4", "fit": 1}, "method": "One abrupt interface between two stoichiometric slabs in vacuum, at 0 K, with the film strained to the substrate. Indices are on the axes of each space group's standard setting. Each crystal was relaxed beforehand in r²SCAN+rVV10 in VASP. The learned potential PET-MAD ranked its faces and endings, and with D3 chose the arrangement, and but for magnetic metals and some other magnets set the film's thinning and inner displacements and each slab's far face, which DFT holds as they are. r²SCAN+rVV10 in our DFT code (PAW, 480 eV, dipole correction) relaxed up to 6 Å on each side of the interface, and the same atoms of each slab alone, for up to three pairs of endings. The values are those of the pair with the highest work of separation less the cost of its two cuts, which is the potential's less what the bare slabs gain in DFT. Band edges are those of the unstrained bulk crystals in HSE06, plus any spin–orbit shift from r²SCAN in VASP, lined up by the atoms' potentials in each slab's middle, and followed to the interface along any field there.", "check_against_measurements": {"summary": "The valence offsets were compared with published measurements on 103 pairs, whatever face was measured, and the conduction offsets on 40, many of them derived from measured gaps. They were 0.91 and 0.93 eV off (root mean square). Half of the valence offsets were within 0.38 eV, but 19 missed by over 1 eV, and the worst by 3.9 eV. Sorted afterwards, those with a face that is said to be made neutral by a partly filled plane, or with a warning of a field, did no better than predicting no change, and those with a gap of over 6 eV were about 1.2 eV off. The work and the dipole are unchecked. About a fifth of the library was added after this comparison: most of its magnets, ordered alloys and semimetals, every crystal of over 24 atoms, and those with Pr, Nd or a noble gas.", "properties": {"valence offset": {"bar": "missed, with a mean error in a change of 0.92 eV, against a bar of 0.35 and 1.76 for predicting no change", "least_change_taken_as_resolved": "0.95 eV"}, "conduction offset": {"bar": "missed, with a mean error in a change of 0.70 eV, against a bar of 0.35 and 1.42 for predicting no change", "least_change_taken_as_resolved": "0.95 eV"}}}, "known_limit": "Our DFT code often warns that a k-mesh, which is shifted off Γ, lacks the crystal's symmetry. For 107 bulk crystals with that warning, the HSE06 gaps were within 0.1 eV of VASP's. Its effect on the slabs is untested.", "warnings": ["Nothing tests how far the two crystals would react in time, or whether this interface could be grown. Other faces, endings or oxygen contents can give very different values."], "caution": "Some of these results are doubtful; see the notes after them.", "substrate": {"formula": "Ga2O3", "space_group": "R-3c", "lattice_lengths_A": [4.985, 4.985, 13.421], "face": "(01-12)", "cells_in_the_ending": 1, "outer_planes_before_relaxing": "O₂, Ga₂ at 0.3 Å, O₂ at 1.1 Å, Ga₂ at 1.9 Å", "on_the_relaxed_bare_face": "each element's outermost atom lies at a depth of 0.0 Å for O and 0.4 Å for Ga", "hse06_gap_eV": 4.63, "r2scan_rvv10_gap_without_spin_orbit_coupling_eV": 3.53, "spin_orbit_coupling_included": true, "bare_ionisation_energy_eV": 8.15, "bare_electron_affinity_eV": 3.52}, "film": {"formula": "InPO4", "space_group": "Cmcm", "lattice_lengths_A": [5.329, 7.944, 6.783], "face": "(011)", "cells_in_the_ending": 1, "outer_planes_before_relaxing": "O₄, P at 0.6 Å, In₂ at 1.1 Å, P at 1.7 Å", "on_the_relaxed_bare_face": "each element's outermost atom lies at a depth of 0.0 Å for O, 0.6 Å for P and 1.2 Å for In", "note": "The lattice lengths are the unstrained crystal's, and the bare levels the strained film's.", "hse06_gap_eV": 4.53, "r2scan_rvv10_gap_without_spin_orbit_coupling_eV": 3.34, "spin_orbit_coupling_included": true, "bare_ionisation_energy_eV": 9.06, "bare_electron_affinity_eV": 4.53}, "fit": "1 cell of InPO₄(011) on 2 of Ga₂O₃(01-12), with [100] along [01-1-1], in 53.0 Å² and 184 atoms; the film is strained by −0.2% and −4.5% in the plane and +1.5% along its normal", "values": {"valence_offset_eV": -0.0, "conduction_offset_eV": -0.11, "work_of_separation_J_per_m2": 1.26, "shortest_distance_across_A": 1.93, "interface_dipole_eV": 0.91, "alignment": "between types I and II, as the two valence edges are nearly level"}, "standard_errors": {}, "definitions": {"valence_offset_eV": "The film's valence edge less the substrate's.", "conduction_offset_eV": "The film's conduction edge less the substrate's.", "work_of_separation_J_per_m2": "The energy to part the interface into two relaxed slabs, with the film still strained.", "shortest_distance_across_A": "The shortest distance between an atom of the substrate and one of the film.", "interface_dipole_eV": "How far joining raises the film's levels against the substrate's, from where a common vacuum level puts them."}, "search": ["the learned potential PET-MAD, with D3's dispersion, relaxed 32 placings, and has a work of separation of 1.22 J/m² for this one", "Ga₂O₃ ends, before relaxing and in one cell of its face, in O₂, Ga₂ at 0.3 Å, O₂ at 1.1 Å, Ga₂ at 1.9 Å", "InPO₄ ends, before relaxing and in one cell of its face, in O₄, P at 0.6 Å, In₂ at 1.1 Å, P at 1.7 Å"], "other_endings": [], "bonding": "shortest distance across 1.93 Å (O–Ga, the film's atom first); contacts within 1.17 times their covalent radii and 0.7 Å of both atoms' shortest: O–Ga 5.7 per nm² at 1.93–2.05 Å, In–O 3.8 per nm² at 2.08–2.27 Å", "structure": {"cell_A": [[0.0, 5.32, 0.0], [-9.971, 0.0, 0.0], [0.0, 0.0, 50.4]], "symbols": "O O Ga Ga O O Ga Ga O O O O Ga Ga O O Ga Ga O O O O Ga Ga O O Ga Ga O O O O Ga Ga O O Ga Ga O O O O Ga Ga O O Ga Ga O O O O Ga Ga O O Ga Ga O O O O Ga Ga O O Ga Ga O O O O Ga Ga O O Ga Ga O O O O Ga Ga O O Ga Ga O O O O Ga Ga O O Ga Ga O O O O O O P In In P O O O O O O O O P In In P O O O O O O O O P In In P O O O O O O O O P In In P O O O O O O O O P In In P O O O O O O O O P In In P O O O O O O O O P In In P O O O O", "substrate_atoms": 100, "positions_from_the_learned_potential_A": [[-4.25, 3.52, 7.15], [-3.22, 0.87, 7.15], [-2.67, 2.64, 7.58], [-9.79, 5.3, 7.58], [-0.96, 1.43, 8.14], [-1.53, 4.09, 8.14], [-0.04, 2.93, 8.95], [-2.45, 0.27, 8.96], [-3.27, 2.19, 9.39], [-4.2, 4.85, 9.39], [-1.72, 0.43, 10.74], [-0.77, 3.09, 10.74], [-9.97, 4.99, 11.11], [-2.49, 2.33, 11.11], [-3.47, 3.79, 11.87], [-4.01, 1.13, 11.87], [-2.49, 5.26, 12.63], [-0.0, 2.6, 12.63], [-0.76, 4.5, 12.97], [-1.74, 1.84, 12.97], [-4.23, 2.76, 14.4], [-3.25, 0.1, 14.4], [-2.49, 2.0, 14.73], [-0.0, 4.66, 14.73], [-0.98, 0.81, 15.5], [-1.51, 3.47, 15.5], [-0.0, 2.28, 16.26], [-2.49, 4.94, 16.26], [-3.25, 1.52, 16.6], [-4.23, 4.18, 16.6], [-1.74, 5.1, 18.03], [-0.76, 2.44, 18.03], [-0.0, 4.33, 18.37], [-2.49, 1.67, 18.37], [-3.48, 3.14, 19.09], [-4.0, 0.49, 19.11], [-2.48, 4.59, 19.88], [-9.96, 1.95, 19.92], [-0.73, 3.83, 20.26], [-1.74, 1.2, 20.25], [-4.29, 2.17, 21.62], [-3.25, 4.65, 21.57], [-2.54, 1.41, 21.98], [-0.03, 3.99, 22.07], [-0.95, 0.17, 22.8], [-1.51, 2.84, 22.84], [-9.91, 1.64, 23.53], [-2.56, 4.37, 23.46], [-3.35, 0.76, 23.53], [-4.2, 3.48, 24.05], [-9.24, 3.52, 7.15], [-8.21, 0.87, 7.15], [-7.65, 2.64, 7.58], [-4.81, 5.3, 7.58], [-5.94, 1.43, 8.14], [-6.52, 4.09, 8.14], [-5.03, 2.93, 8.95], [-7.43, 0.27, 8.96], [-8.26, 2.19, 9.39], [-9.19, 4.85, 9.39], [-6.71, 0.43, 10.74], [-5.75, 3.09, 10.74], [-4.98, 4.99, 11.11], [-7.48, 2.33, 11.11], [-8.46, 3.79, 11.87], [-8.99, 1.13, 11.87], [-7.48, 5.26, 12.63], [-4.99, 2.6, 12.63], [-5.74, 4.5, 12.97], [-6.72, 1.84, 12.97], [-9.21, 2.76, 14.4], [-8.23, 0.1, 14.4], [-7.48, 2.0, 14.73], [-4.99, 4.66, 14.73], [-5.97, 0.81, 15.5], [-6.5, 3.47, 15.5], [-4.99, 2.28, 16.26], [-7.48, 4.94, 16.26], [-8.23, 1.52, 16.6], [-9.21, 4.18, 16.6], [-6.72, 5.1, 18.03], [-5.74, 2.44, 18.03], [-4.99, 4.33, 18.37], [-7.48, 1.67, 18.37], [-8.46, 3.14, 19.13], [-8.99, 0.48, 19.13], [-7.49, 4.61, 19.88], [-4.97, 1.96, 19.87], [-5.78, 3.86, 20.24], [-6.71, 1.2, 20.21], [-9.15, 2.05, 21.67], [-8.26, 4.79, 21.65], [-7.39, 1.37, 21.95], [-4.99, 4.01, 22.0], [-6.04, 0.13, 22.8], [-6.48, 2.78, 22.91], [-4.93, 1.66, 23.65], [-7.58, 4.29, 23.41], [-8.27, 0.64, 24.19], [-9.15, 3.39, 23.86], [-7.34, 2.19, 43.24], [-7.3, 4.99, 43.25], [-9.48, 0.9, 43.18], [-4.37, 0.92, 43.22], [-7.97, 0.92, 42.68], [-6.37, 3.58, 42.08], [-1.05, 0.92, 41.94], [-4.3, 0.92, 41.75], [-7.86, 0.91, 41.15], [-2.85, 0.92, 41.15], [-4.95, 4.95, 41.08], [-4.95, 2.21, 41.09], [-0.2, 4.85, 40.56], [-0.19, 2.32, 40.57], [-2.29, 3.58, 40.55], [-7.47, 3.57, 40.3], [-0.89, 3.58, 39.98], [-8.97, 0.93, 39.41], [-4.07, 3.58, 39.55], [-7.18, 3.58, 38.83], [-0.67, 3.58, 38.49], [-5.74, 3.58, 38.38], [-7.86, 2.32, 38.21], [-7.85, 4.85, 38.22], [-3.13, 2.2, 38.01], [-3.12, 4.96, 38.02], [-5.21, 0.92, 37.93], [-0.31, 0.92, 37.74], [-3.79, 0.92, 37.4], [-1.94, 3.58, 36.83], [-6.92, 0.92, 36.83], [-0.09, 0.92, 36.25], [-3.57, 0.91, 35.91], [-8.64, 0.91, 35.73], [-0.76, 4.96, 35.66], [-0.78, 2.19, 35.65], [-6.01, 4.87, 35.37], [-5.98, 2.31, 35.38], [-8.09, 3.58, 35.31], [-3.2, 3.58, 35.12], [-6.67, 3.58, 34.79], [-4.82, 0.92, 34.21], [-9.81, 3.58, 34.21], [-2.98, 3.58, 33.63], [-6.45, 3.57, 33.29], [-1.55, 3.57, 33.11], [-3.64, 2.3, 33.04], [-3.66, 4.85, 33.04], [-8.9, 2.21, 32.75], [-8.86, 4.97, 32.77], [-1.0, 0.92, 32.69], [-6.08, 0.92, 32.5], [-9.55, 0.92, 32.17], [-7.71, 3.58, 31.59], [-2.72, 0.92, 31.59], [-5.86, 0.92, 31.01], [-9.27, 0.92, 30.69], [-4.44, 0.89, 30.48], [-6.56, 4.97, 30.41], [-6.53, 2.2, 30.42], [-1.79, 4.81, 30.16], [-1.78, 2.28, 30.16], [-3.91, 3.56, 30.12], [-8.94, 3.6, 29.82], [-2.48, 3.54, 29.56], [-0.52, 0.86, 29.04], [-5.6, 3.64, 28.98], [-8.72, 3.53, 28.33], [-2.38, 3.49, 28.07], [-7.29, 3.56, 27.82], [-9.36, 2.22, 27.79], [-9.43, 4.76, 27.68], [-4.85, 2.24, 27.5], [-4.78, 5.03, 27.31], [-6.93, 0.89, 27.45], [-1.84, 0.72, 27.52], [-5.53, 1.01, 26.87], [-3.61, 3.59, 26.27], [-8.57, 0.81, 26.23], [-1.84, 0.85, 26.02], [-5.62, 1.14, 25.37], [-0.48, 1.35, 25.44], [-2.06, 4.74, 25.41], [-2.89, 1.82, 25.63]], "relaxed_positions_A": [[-4.25, 3.52, 7.15], [-3.22, 0.87, 7.15], [-2.67, 2.64, 7.58], [-9.79, 5.3, 7.58], [-0.96, 1.43, 8.14], [-1.53, 4.09, 8.14], [-0.04, 2.93, 8.95], [-2.45, 0.27, 8.96], [-3.27, 2.19, 9.39], [-4.2, 4.85, 9.39], [-1.72, 0.43, 10.74], [-0.77, 3.09, 10.74], [-9.97, 4.99, 11.11], [-2.49, 2.33, 11.11], [-3.47, 3.79, 11.87], [-4.01, 1.13, 11.87], [-2.49, 5.26, 12.63], [0.0, 2.6, 12.63], [-0.76, 4.5, 12.97], [-1.74, 1.84, 12.97], [-4.23, 2.76, 14.4], [-3.25, 0.1, 14.4], [-2.49, 2.0, 14.73], [0.0, 4.66, 14.73], [-0.98, 0.81, 15.5], [-1.51, 3.47, 15.5], [0.0, 2.28, 16.26], [-2.49, 4.94, 16.26], [-3.25, 1.52, 16.6], [-4.23, 4.18, 16.6], [-1.74, 5.1, 18.03], [-0.76, 2.44, 18.03], [0.0, 4.33, 18.37], [-2.49, 1.67, 18.37], [-3.48, 3.14, 19.09], [-4.0, 0.48, 19.12], [-2.48, 4.59, 19.88], [-9.97, 1.95, 19.92], [-0.74, 3.83, 20.26], [-1.74, 1.2, 20.25], [-4.29, 2.16, 21.62], [-3.25, 4.65, 21.57], [-2.53, 1.42, 21.98], [-0.03, 4.0, 22.07], [-0.95, 0.17, 22.8], [-1.5, 2.84, 22.84], [-9.91, 1.65, 23.53], [-2.55, 4.37, 23.46], [-3.35, 0.76, 23.52], [-4.2, 3.48, 24.06], [-9.24, 3.52, 7.15], [-8.21, 0.87, 7.15], [-7.65, 2.64, 7.58], [-4.81, 5.3, 7.58], [-5.94, 1.43, 8.14], [-6.52, 4.09, 8.14], [-5.03, 2.93, 8.95], [-7.43, 0.27, 8.96], [-8.26, 2.19, 9.39], [-9.19, 4.85, 9.39], [-6.71, 0.43, 10.74], [-5.75, 3.09, 10.74], [-4.98, 4.99, 11.11], [-7.48, 2.33, 11.11], [-8.46, 3.79, 11.87], [-8.99, 1.13, 11.87], [-7.48, 5.26, 12.63], [-4.99, 2.6, 12.63], [-5.74, 4.5, 12.97], [-6.72, 1.84, 12.97], [-9.21, 2.76, 14.4], [-8.23, 0.1, 14.4], [-7.48, 2.0, 14.73], [-4.99, 4.66, 14.73], [-5.97, 0.81, 15.5], [-6.5, 3.47, 15.5], [-4.99, 2.28, 16.26], [-7.48, 4.94, 16.26], [-8.23, 1.52, 16.6], [-9.21, 4.18, 16.6], [-6.72, 5.1, 18.03], [-5.74, 2.44, 18.03], [-4.99, 4.33, 18.37], [-7.48, 1.67, 18.37], [-8.46, 3.14, 19.13], [-8.99, 0.48, 19.13], [-7.49, 4.61, 19.88], [-4.97, 1.96, 19.87], [-5.78, 3.86, 20.24], [-6.71, 1.19, 20.22], [-9.15, 2.05, 21.67], [-8.26, 4.78, 21.65], [-7.39, 1.36, 21.96], [-4.99, 4.01, 21.99], [-6.03, 0.12, 22.8], [-6.48, 2.77, 22.9], [-4.93, 1.66, 23.64], [-7.58, 4.29, 23.4], [-8.27, 0.65, 24.16], [-9.14, 3.39, 23.87], [-7.33, 2.19, 43.22], [-7.29, 4.99, 43.23], [-9.47, 0.9, 43.16], [-4.36, 0.92, 43.2], [-7.96, 0.92, 42.66], [-6.36, 3.59, 42.07], [-1.04, 0.93, 41.92], [-4.29, 0.93, 41.73], [-7.85, 0.92, 41.13], [-2.84, 0.92, 41.13], [-4.94, 4.96, 41.06], [-4.94, 2.22, 41.07], [-0.19, 4.85, 40.54], [-0.18, 2.33, 40.55], [-2.28, 3.58, 40.53], [-7.46, 3.58, 40.28], [-0.88, 3.59, 39.96], [-8.96, 0.93, 39.39], [-4.06, 3.59, 39.53], [-7.17, 3.59, 38.81], [-0.66, 3.58, 38.48], [-5.73, 3.58, 38.36], [-7.85, 2.32, 38.19], [-7.84, 4.86, 38.2], [-3.12, 2.21, 38.0], [-3.11, 4.97, 38.0], [-5.2, 0.92, 37.91], [-0.3, 0.93, 37.72], [-3.78, 0.92, 37.39], [-1.93, 3.58, 36.81], [-6.91, 0.93, 36.81], [-0.08, 0.92, 36.23], [-3.56, 0.91, 35.9], [-8.63, 0.91, 35.71], [-0.75, 4.96, 35.64], [-0.77, 2.2, 35.64], [-6.0, 4.87, 35.35], [-5.97, 2.32, 35.37], [-8.08, 3.58, 35.29], [-3.19, 3.59, 35.1], [-6.66, 3.58, 34.77], [-4.81, 0.93, 34.19], [-9.8, 3.59, 34.19], [-2.97, 3.58, 33.61], [-6.44, 3.57, 33.28], [-1.54, 3.57, 33.09], [-3.63, 2.3, 33.02], [-3.65, 4.86, 33.02], [-8.89, 2.21, 32.73], [-8.85, 4.98, 32.75], [-1.0, 0.92, 32.67], [-6.07, 0.93, 32.49], [-9.54, 0.92, 32.15], [-7.7, 3.58, 31.57], [-2.71, 0.93, 31.57], [-5.85, 0.92, 30.99], [-9.26, 0.92, 30.67], [-4.43, 0.89, 30.47], [-6.55, 4.98, 30.4], [-6.52, 2.21, 30.4], [-1.78, 4.81, 30.15], [-1.77, 2.28, 30.15], [-3.9, 3.56, 30.11], [-8.93, 3.61, 29.81], [-2.48, 3.54, 29.55], [-0.51, 0.86, 29.03], [-5.59, 3.64, 28.96], [-8.71, 3.54, 28.31], [-2.39, 3.49, 28.06], [-7.28, 3.56, 27.8], [-9.37, 2.23, 27.77], [-9.42, 4.77, 27.67], [-4.84, 2.24, 27.49], [-4.79, 5.03, 27.31], [-6.93, 0.89, 27.45], [-1.84, 0.72, 27.52], [-5.53, 1.01, 26.86], [-3.61, 3.59, 26.25], [-8.56, 0.83, 26.22], [-1.83, 0.85, 26.02], [-5.62, 1.14, 25.36], [-0.48, 1.34, 25.43], [-2.05, 4.74, 25.41], [-2.89, 1.81, 25.63]], "largest_force_eV_per_A": 0.076}, "notes_on_the_results": {"warnings": ["Alone, the slab of InPO₄ has rearranged, moving an atom of O by 1.3 Å. Its bare levels are that slab's, and the work is measured against it."]}, "run_times": ["structure search with the learned potential PET-MAD and D3 (184 atoms): 741 s on 16 vCPUs (AMD EPYC).", "r²SCAN+rVV10 potentials and edges of a bulk crystal in our DFT code, 2 runs (10 to 12 atoms): 5 to 8 s each on 16 vCPUs (AMD EPYC).", "HSE06 band edges of a bulk crystal in our DFT code, 2 runs (10 to 12 atoms): 7 to 18 s each on 16 vCPUs (AMD EPYC).", "r²SCAN+rVV10 relaxation of a slab in our DFT code, 3 runs (84 to 184 atoms): 62 to 292 s each on 16 vCPUs (AMD EPYC).", "r²SCAN+rVV10 single point of a slab in our DFT code, 3 runs (84 to 184 atoms): 46 to 156 s each on 16 vCPUs (AMD EPYC, Intel Xeon)."]}